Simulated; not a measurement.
{"series": "Diffusion of Cu along the (10-12)[1-210] symmetric tilt boundary of metals", "what_changes": "the host", "about": "These values are gathered from the members' own records, and the series may have further members that aren't given here. A pair of members is compared in the methods that have both. The methods disagree on it if two put it in opposite orders, each by more than any stated margin, and it's otherwise too close to tell if one is within that margin. Signs are counted likewise. A percentage is null where the mean size is within the margin. Agreement between methods doesn't show that they're right.", "quantities": [{"quantity": "activation energy in the easiest direction, in eV", "methods_and_checks": [{"for": ["Co (hcp)"], "about": "Each activation energy counts from the lowest state in its own cell, so a boundary that binds the mover can have a higher one than the crystal and still carry more. H, B, C, N and O were made to travel only as interstitials. This sort missed its lab check, of activation energies in metals. Differences between guests in one metal were off by 0.41 eV, or 148% of their measured size. Differences between metals' self-diffusion were off by 0.50 eV, or 54% of their measured size. Most guests' measurements are of the triple product, which includes segregation, and were compared with the route's top over the guest in the perfect crystal. The median of three of our higher-energy boundaries stood for a polycrystal. Each was taken in its easiest direction, though a real polycrystal needs the harder ones too."}, {"for": ["Ru (hcp)"], "about": "r²SCAN forms and saddles in the DFT code, from a learned potential's search, with the other methods as single points on those structures, scaled to their own lattices. They're at 0 K, with one defect in a small periodic cell. Each activation energy counts from the lowest state in its own cell, so a boundary that binds the mover can have a higher one than the crystal and still carry more. H, B, C, N and O were made to travel only as interstitials. This sort missed its lab check, of activation energies in metals. Differences between guests in one metal were off by 0.41 eV, or 148% of their measured size. Differences between metals' self-diffusion were off by 0.50 eV, or 54% of their measured size. Most guests' measurements are of the triple product, which includes segregation, and were compared with the route's top over the guest in the perfect crystal. The median of three of our higher-energy boundaries stood for a polycrystal. Each was taken in its easiest direction, though a real polycrystal needs the harder ones too."}], "members": [{"member": "Co (hcp)"}, {"member": "Ru (hcp)", "r²SCAN": 3.65, "PBEsol": 3.95, "RPBE": 3.39}]}, {"quantity": "segregation energy of the lowest state, in eV (negative where it's bound)", "methods_and_checks": [{"for": ["Co (hcp)"], "about": "Each activation energy counts from the lowest state in its own cell, so a boundary that binds the mover can have a higher one than the crystal and still carry more. H, B, C, N and O were made to travel only as interstitials. This sort missed its lab check, of activation energies in metals. Differences between guests in one metal were off by 0.41 eV, or 148% of their measured size. Differences between metals' self-diffusion were off by 0.50 eV, or 54% of their measured size. Most guests' measurements are of the triple product, which includes segregation, and were compared with the route's top over the guest in the perfect crystal. The median of three of our higher-energy boundaries stood for a polycrystal. Each was taken in its easiest direction, though a real polycrystal needs the harder ones too."}, {"for": ["Ru (hcp)"], "about": "r²SCAN forms and saddles in the DFT code, from a learned potential's search, with the other methods as single points on those structures, scaled to their own lattices. They're at 0 K, with one defect in a small periodic cell. Each activation energy counts from the lowest state in its own cell, so a boundary that binds the mover can have a higher one than the crystal and still carry more. H, B, C, N and O were made to travel only as interstitials. This sort missed its lab check, of activation energies in metals. Differences between guests in one metal were off by 0.41 eV, or 148% of their measured size. Differences between metals' self-diffusion were off by 0.50 eV, or 54% of their measured size. Most guests' measurements are of the triple product, which includes segregation, and were compared with the route's top over the guest in the perfect crystal. The median of three of our higher-energy boundaries stood for a polycrystal. Each was taken in its easiest direction, though a real polycrystal needs the harder ones too."}], "members": [{"member": "Co (hcp)"}, {"member": "Ru (hcp)"}]}, {"quantity": "activation energy in the easiest direction less the perfect crystal's, in eV", "methods_and_checks": [{"for": ["Co (hcp)"], "about": "Each activation energy counts from the lowest state in its own cell, so a boundary that binds the mover can have a higher one than the crystal and still carry more. H, B, C, N and O were made to travel only as interstitials. This sort missed its lab check, of activation energies in metals. Differences between guests in one metal were off by 0.41 eV, or 148% of their measured size. Differences between metals' self-diffusion were off by 0.50 eV, or 54% of their measured size. Most guests' measurements are of the triple product, which includes segregation, and were compared with the route's top over the guest in the perfect crystal. The median of three of our higher-energy boundaries stood for a polycrystal. Each was taken in its easiest direction, though a real polycrystal needs the harder ones too."}, {"for": ["Ru (hcp)"], "about": "r²SCAN forms and saddles in the DFT code, from a learned potential's search, with the other methods as single points on those structures, scaled to their own lattices. They're at 0 K, with one defect in a small periodic cell. Each activation energy counts from the lowest state in its own cell, so a boundary that binds the mover can have a higher one than the crystal and still carry more. H, B, C, N and O were made to travel only as interstitials. This sort missed its lab check, of activation energies in metals. Differences between guests in one metal were off by 0.41 eV, or 148% of their measured size. Differences between metals' self-diffusion were off by 0.50 eV, or 54% of their measured size. Most guests' measurements are of the triple product, which includes segregation, and were compared with the route's top over the guest in the perfect crystal. The median of three of our higher-energy boundaries stood for a polycrystal. Each was taken in its easiest direction, though a real polycrystal needs the harder ones too."}], "members": [{"member": "Co (hcp)"}, {"member": "Ru (hcp)", "r²SCAN": -1.09, "PBEsol": -1.07, "RPBE": -1.04}]}, {"quantity": "activation energy of that mover's dilute flux in the easiest direction less the perfect crystal's, in eV (with the segregation energy counted)", "methods_and_checks": [{"for": ["Co (hcp)"], "about": "Each activation energy counts from the lowest state in its own cell, so a boundary that binds the mover can have a higher one than the crystal and still carry more. H, B, C, N and O were made to travel only as interstitials. This sort missed its lab check, of activation energies in metals. Differences between guests in one metal were off by 0.41 eV, or 148% of their measured size. Differences between metals' self-diffusion were off by 0.50 eV, or 54% of their measured size. Most guests' measurements are of the triple product, which includes segregation, and were compared with the route's top over the guest in the perfect crystal. The median of three of our higher-energy boundaries stood for a polycrystal. Each was taken in its easiest direction, though a real polycrystal needs the harder ones too."}, {"for": ["Ru (hcp)"], "about": "r²SCAN forms and saddles in the DFT code, from a learned potential's search, with the other methods as single points on those structures, scaled to their own lattices. They're at 0 K, with one defect in a small periodic cell. Each activation energy counts from the lowest state in its own cell, so a boundary that binds the mover can have a higher one than the crystal and still carry more. H, B, C, N and O were made to travel only as interstitials. This sort missed its lab check, of activation energies in metals. Differences between guests in one metal were off by 0.41 eV, or 148% of their measured size. Differences between metals' self-diffusion were off by 0.50 eV, or 54% of their measured size. Most guests' measurements are of the triple product, which includes segregation, and were compared with the route's top over the guest in the perfect crystal. The median of three of our higher-energy boundaries stood for a polycrystal. Each was taken in its easiest direction, though a real polycrystal needs the harder ones too."}], "members": [{"member": "Co (hcp)"}, {"member": "Ru (hcp)", "r²SCAN": -1.66, "PBEsol": -1.68, "RPBE": -1.53}]}]}